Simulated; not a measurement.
{"series": "Ordered monolayers: R = octadecyl; bare rutile SnO₂(110); 2.33 molecules per nm²", "what_changes": "the head", "about": "These values are gathered from the members' own records, and the series may have further members that aren't given here. A pair of members is compared in the methods that have both. The methods disagree on it if two put it in opposite orders, each by more than any stated margin, and it's otherwise too close to tell if one is within that margin. Signs are counted likewise. A percentage is null where the mean size is within the margin. Agreement between methods doesn't show that they're right.", "quantities": [{"quantity": "the energy of the equation, per molecule, in eV", "methods_and_checks": ["Plane-wave PAW DFT in VASP 6.6.1, at 0 K with no vibrations. rev-vdW-DF2 relaxed the structures, and r²SCAN+rVV10, optB88-vdW and BEEF-vdW are single points on those. These calculations missed our marks against measured monolayers, as their changes of work function are off by 69 to 87%, mostly too negative, and their energies are unchecked. A second, harder search of 55 random layers found a packing over 0.1 eV lower for 3 of them, by up to 0.3 eV (16%). It moved their changes of work function, which depend strongly on the packing, by about 0.14 eV (12%) on average, and by up to 1.6 eV."], "members": [{"member": "R–COOH → RCOO* + H*", "rev-vdW-DF2": -3.88, "r²SCAN+rVV10": -4.29, "optB88-vdW": -4.57, "BEEF-vdW": -3.39}, {"member": "R–NH₂ → RNH₂*", "rev-vdW-DF2": -3.41, "r²SCAN+rVV10": -3.66, "optB88-vdW": -4.09, "BEEF-vdW": -2.72}, {"member": "R–OH → RO* + H*", "rev-vdW-DF2": -3.27, "r²SCAN+rVV10": -3.55, "optB88-vdW": -3.94, "BEEF-vdW": -2.62}, {"member": "R–PO(OH)₂ → RPO₃H* + H*", "note": "Protons moved as it relaxed. In each cell the molecules have given 2 to the face, where by the equation they give 1. The values are of the relaxed structure.", "rev-vdW-DF2": -5.06, "r²SCAN+rVV10": -5.65, "optB88-vdW": -5.78, "BEEF-vdW": -4.23}, {"member": "R–SH → RS* + H*", "rev-vdW-DF2": -3.39, "r²SCAN+rVV10": -3.67, "optB88-vdW": -4.05, "BEEF-vdW": -2.65}, {"member": "R–SO₃H → RSO₃* + H*", "rev-vdW-DF2": -4.3, "r²SCAN+rVV10": -4.77, "optB88-vdW": -5.05, "BEEF-vdW": -3.79}], "agreement": {"margin": 0.1, "all methods": {"on_each_member's_sign": {"agree": 6, "disagree": 0}, "on_each_pair's_order": {"agree": 12, "disagree": 0, "too_close_to_tell": 3}}, "r²SCAN+rVV10 against rev-vdW-DF2": {"on_each_member's_sign": {"agree": 6, "disagree": 0}, "on_each_pair's_order": {"agree": 14, "disagree": 0, "too_close_to_tell": 1}, "mean_difference": -0.38, "mean_absolute_difference_as_percent_of_the_mean_size": 9.8, "mean_absolute_difference_in_changes_between_members_as_percent_of_their_mean_size": 19.8}, "optB88-vdW against rev-vdW-DF2": {"on_each_member's_sign": {"agree": 6, "disagree": 0}, "on_each_pair's_order": {"agree": 14, "disagree": 0, "too_close_to_tell": 1}, "mean_difference": -0.695, "mean_absolute_difference_as_percent_of_the_mean_size": 17.9, "mean_absolute_difference_in_changes_between_members_as_percent_of_their_mean_size": 5.0}, "BEEF-vdW against rev-vdW-DF2": {"on_each_member's_sign": {"agree": 6, "disagree": 0}, "on_each_pair's_order": {"agree": 12, "disagree": 0, "too_close_to_tell": 3}, "mean_difference": 0.652, "mean_absolute_difference_as_percent_of_the_mean_size": 16.8, "mean_absolute_difference_in_changes_between_members_as_percent_of_their_mean_size": 20.0}}}, {"quantity": "the change of work function, in eV", "methods_and_checks": ["Plane-wave PAW DFT in VASP 6.6.1, at 0 K with no vibrations. rev-vdW-DF2 relaxed the structures, and r²SCAN+rVV10, optB88-vdW and BEEF-vdW are single points on those. These calculations missed our marks against measured monolayers, as their changes of work function are off by 69 to 87%, mostly too negative, and their energies are unchecked. A second, harder search of 55 random layers found a packing over 0.1 eV lower for 3 of them, by up to 0.3 eV (16%). It moved their changes of work function, which depend strongly on the packing, by about 0.14 eV (12%) on average, and by up to 1.6 eV."], "members": [{"member": "R–COOH → RCOO* + H*", "rev-vdW-DF2": -1.92, "r²SCAN+rVV10": -2.0, "optB88-vdW": -1.92, "BEEF-vdW": -1.87}, {"member": "R–NH₂ → RNH₂*", "rev-vdW-DF2": -2.18, "r²SCAN+rVV10": -2.24, "optB88-vdW": -2.19, "BEEF-vdW": -2.16}, {"member": "R–OH → RO* + H*", "rev-vdW-DF2": -1.24, "r²SCAN+rVV10": -1.27, "optB88-vdW": -1.23, "BEEF-vdW": -1.18}, {"member": "R–PO(OH)₂ → RPO₃H* + H*", "note": "Protons moved as it relaxed. In each cell the molecules have given 2 to the face, where by the equation they give 1. The values are of the relaxed structure.", "rev-vdW-DF2": -1.22, "r²SCAN+rVV10": -1.24, "optB88-vdW": -1.21, "BEEF-vdW": -1.13}, {"member": "R–SH → RS* + H*", "rev-vdW-DF2": -1.09, "r²SCAN+rVV10": -1.08, "optB88-vdW": -1.09, "BEEF-vdW": -1.03}, {"member": "R–SO₃H → RSO₃* + H*", "rev-vdW-DF2": -1.19, "r²SCAN+rVV10": -1.22, "optB88-vdW": -1.19, "BEEF-vdW": -1.14}], "agreement": {"margin": 0.3, "all methods": {"on_each_member's_sign": {"agree": 6, "disagree": 0}, "on_each_pair's_order": {"agree": 8, "disagree": 0, "too_close_to_tell": 7}}, "r²SCAN+rVV10 against rev-vdW-DF2": {"on_each_member's_sign": {"agree": 6, "disagree": 0}, "on_each_pair's_order": {"agree": 8, "disagree": 0, "too_close_to_tell": 7}, "mean_difference": -0.035, "mean_absolute_difference_as_percent_of_the_mean_size": 2.6, "mean_absolute_difference_in_changes_between_members_as_percent_of_their_mean_size": 7.4}, "optB88-vdW against rev-vdW-DF2": {"on_each_member's_sign": {"agree": 6, "disagree": 0}, "on_each_pair's_order": {"agree": 8, "disagree": 0, "too_close_to_tell": 7}, "mean_difference": 0.00167, "mean_absolute_difference_as_percent_of_the_mean_size": 0.3, "mean_absolute_difference_in_changes_between_members_as_percent_of_their_mean_size": 1.7}, "BEEF-vdW against rev-vdW-DF2": {"on_each_member's_sign": {"agree": 6, "disagree": 0}, "on_each_pair's_order": {"agree": 8, "disagree": 0, "too_close_to_tell": 7}, "mean_difference": 0.055, "mean_absolute_difference_as_percent_of_the_mean_size": 3.7, "mean_absolute_difference_in_changes_between_members_as_percent_of_their_mean_size": 5.1}}}]}